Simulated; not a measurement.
{"material": "amorphous Si₆₉Al₂₅Sc₆ oxynitride with 37% N", "family": "silicate, aluminate and oxynitride glasses", "design": {"Al": 25, "Mg": 0, "Sr": 0, "La": 0, "Y": 0, "Sc": 6, "Ta": 0, "Ti": 0, "nitrogen": 37}, "nominal_atomic_percent": {"Si": 26.98, "Al": 9.78, "Sc": 2.35, "O": 38.36, "N": 22.53}, "method": "One small cell of this glass, which a learned potential quenched from the melt. r²SCAN in the DFT code relaxed the atoms without spin, in a cell whose volume the potential had set, and HSE06 was run on the result. A gap lies between a cell's highest filled and lowest empty levels at Γ, so tail and defect states count. The formation energy is from the elements' crystals and O₂ and N₂ molecules, with no correction. The quench is many orders of magnitude faster than any real melt's, and the glass has no hydrogen or pores, so a deposited film may be denser or lighter. This composition may crystallise, unmix or lose nitrogen when it is really melted.", "check_against_measurements": "None of these values has been checked against measurements.", "atoms_in_the_cell": {"Al": 8, "N": 18, "O": 30, "Sc": 2, "Si": 21}, "shows_crystalline_order": false, "formation_energy_ev_per_atom": -2.253, "r2scan_gap_ev": 3.341, "hse06_gap_ev": 4.585, "relaxation": {"converged": true, "steps": 8, "energy_change_ev": -0.101, "largest_force_left_ev_per_angstrom": 0.037}, "structure_from_the_learned_potential": {"cubic_cell_side_angstrom": 9.898, "positions_angstrom": {"Al": [[0.726, 7.496, 1.659], [8.556, 2.241, 8.907], [0.532, 1.849, 1.405], [7.517, 9.181, 7.963], [3.143, 0.306, 9.621], [5.859, 6.721, 6.498], [2.429, 4.063, 7.531], [0.58, 4.614, 9.826]], "N": [[5.185, 5.276, 5.459], [7.036, 1.791, 0.006], [0.638, 4.035, 5.093], [3.893, 0.554, 6.434], [1.708, 2.464, 7.062], [5.683, 1.649, 2.044], [8.962, 8.85, 4.807], [9.587, 1.787, 4.916], [5.047, 3.896, 0.481], [3.503, 0.492, 3.538], [9.046, 6.047, 6.02], [1.823, 9.884, 8.389], [2.286, 8.049, 2.425], [9.216, 8.232, 7.717], [8.833, 3.264, 7.305], [4.733, 6.282, 0.195], [1.627, 9.824, 5.624], [6.76, 5.251, 7.498]], "O": [[7.103, 7.943, 6.488], [4.324, 3.186, 3.844], [7.024, 7.265, 3.885], [5.795, 1.123, 4.702], [4.165, 4.464, 7.838], [5.58, 2.749, 6.686], [0.771, 0.155, 3.11], [7.29, 9.5, 2.398], [8.996, 7.533, 2.393], [0.394, 5.902, 1.049], [3.443, 5.708, 3.4], [4.783, 7.424, 7.676], [1.004, 2.979, 2.614], [1.302, 6.667, 4.492], [9.259, 5.39, 8.705], [1.753, 5.502, 6.888], [6.593, 0.505, 7.228], [2.356, 4.526, 9.369], [0.089, 2.908, 9.893], [7.352, 5.731, 0.99], [8.992, 0.532, 8.696], [6.769, 8.148, 9.287], [8.818, 1.457, 1.9], [3.607, 8.012, 4.819], [2.05, 0.734, 1.135], [4.157, 1.701, 9.438], [4.228, 8.9, 9.877], [8.479, 3.913, 3.365], [5.824, 5.112, 2.783], [0.237, 8.445, 0.215]], "Sc": [[7.905, 5.71, 3.022], [8.567, 6.986, 9.777]], "Si": [[0.287, 9.265, 8.667], [5.423, 2.221, 0.407], [7.29, 1.09, 1.627], [5.795, 5.277, 1.13], [2.714, 7.096, 3.776], [5.536, 4.317, 6.815], [0.245, 0.208, 4.674], [5.1, 7.745, 9.218], [3.256, 9.596, 5.074], [4.817, 1.643, 3.491], [8.412, 4.943, 7.321], [8.711, 7.745, 6.155], [2.238, 0.834, 6.982], [2.278, 9.755, 2.534], [9.84, 3.159, 3.812], [5.491, 1.188, 6.319], [0.201, 2.799, 6.232], [0.776, 5.611, 5.608], [8.011, 8.448, 3.394], [4.663, 4.782, 3.941], [3.999, 4.853, 9.469]]}}, "structure_relaxed_by_dft": {"cubic_cell_side_angstrom": 9.898, "positions_angstrom": {"Al": [[0.703, 7.496, 1.658], [8.556, 2.24, 8.902], [0.526, 1.86, 1.446], [7.511, 9.172, 7.95], [3.154, 0.287, 9.633], [5.848, 6.735, 6.469], [2.42, 4.058, 7.511], [0.581, 4.604, 9.837]], "N": [[5.184, 5.266, 5.448], [7.049, 1.806, 0.027], [0.671, 4.045, 5.096], [3.894, 0.551, 6.436], [1.71, 2.452, 7.054], [5.686, 1.644, 2.057], [8.966, 8.847, 4.814], [9.611, 1.799, 4.917], [5.065, 3.885, 0.461], [3.49, 0.5, 3.56], [9.055, 6.044, 6.033], [1.832, 9.877, 8.405], [2.265, 8.052, 2.434], [9.21, 8.233, 7.716], [8.845, 3.267, 7.301], [4.722, 6.269, 0.155], [1.622, 9.819, 5.635], [6.765, 5.26, 7.487]], "O": [[7.106, 7.94, 6.486], [4.323, 3.183, 3.846], [7.001, 7.282, 3.899], [5.797, 1.113, 4.71], [4.162, 4.46, 7.817], [5.584, 2.745, 6.695], [0.761, 0.172, 3.115], [7.323, 9.504, 2.387], [9.0, 7.509, 2.443], [0.392, 5.903, 1.041], [3.422, 5.703, 3.409], [4.762, 7.441, 7.639], [1.05, 2.985, 2.627], [1.309, 6.688, 4.519], [9.254, 5.382, 8.709], [1.753, 5.519, 6.908], [6.58, 0.502, 7.242], [2.354, 4.508, 9.353], [0.094, 2.897, 0.007], [7.328, 5.741, 0.96], [9.0, 0.535, 8.689], [6.761, 8.121, 9.255], [8.811, 1.522, 1.957], [3.611, 8.009, 4.821], [2.059, 0.718, 1.149], [4.173, 1.672, 9.457], [4.244, 8.89, 9.886], [8.536, 3.967, 3.349], [5.794, 5.116, 2.754], [0.195, 8.443, 0.218]], "Sc": [[7.881, 5.719, 2.989], [8.544, 6.971, 9.719]], "Si": [[0.288, 9.265, 8.672], [5.431, 2.216, 0.424], [7.299, 1.107, 1.641], [5.78, 5.285, 1.105], [2.709, 7.103, 3.785], [5.554, 4.311, 6.803], [0.24, 0.213, 4.68], [5.089, 7.738, 9.187], [3.251, 9.592, 5.089], [4.816, 1.637, 3.502], [8.418, 4.932, 7.304], [8.71, 7.736, 6.149], [2.242, 0.828, 6.986], [2.271, 9.761, 2.554], [9.866, 3.178, 3.811], [5.492, 1.178, 6.32], [0.215, 2.813, 6.223], [0.785, 5.615, 5.618], [7.998, 8.445, 3.407], [4.649, 4.775, 3.932], [3.998, 4.831, 9.446]]}}, "run_times": ["a learned potential's quench at 7 K/ps in LAMMPS, 4 melts to a run, 4 runs (396 to 399 atoms): 4,995 to 5,116 s each on 4 vCPUs (AMD EPYC).", "a learned potential's quench of 6 small cells in LAMMPS (79 atoms): 211 s on 4 vCPUs (AMD EPYC).", "r²SCAN relaxation, 6 runs (77 to 82 atoms): 16 to 72 s each on 16 vCPUs (AMD EPYC, Intel Xeon).", "r²SCAN single point, 6 runs (77 to 82 atoms): 6 to 13 s each on 16 vCPUs (AMD EPYC, Intel Xeon).", "HSE06 single point, 6 runs (77 to 82 atoms): 11 to 17 s each on 16 vCPUs (AMD EPYC, Intel Xeon)."]}